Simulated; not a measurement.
{"material": "Imma SiB₃(010) on P6₂22 CrSi₂(10-10)", "family": "junctions of semiconductors and insulators", "design": {"substrate": "CrSi2", "film": "SiB3", "fit": 1}, "method": "One abrupt interface between two stoichiometric slabs in vacuum, at 0 K, with the film strained to the substrate. Indices are on the axes of each space group's standard setting. Each crystal was relaxed beforehand in r²SCAN+rVV10 in VASP. The learned potential PET-MAD ranked its faces and endings, and with D3 chose the arrangement, and but for magnetic metals and some other magnets set the film's thinning and inner displacements and each slab's far face, which DFT holds as they are. r²SCAN+rVV10 in our DFT code (PAW, 480 eV, dipole correction) relaxed up to 6 Å on each side of the interface, and the same atoms of each slab alone, for up to three pairs of endings. The values are those of the pair with the highest work of separation less the cost of its two cuts, which is the potential's less what the bare slabs gain in DFT. That pair's bare film is then compared, by its shape, with a table, made once beforehand, of the substrates that this library's calculations relaxed for the same cut of its face. Here the most like of them lies clearly above the lowest in a cell that tiles this one, of those with no more paired anions. So the film is also started from that lowest slab, strained to fit, and relaxed and run in the same way as the search's. It ends 0.06 J/m² lower, so the work of separation, the film's bare levels and the dipole are that film's. The field that carries the film's band edges to the interface in the joined cell is still fitted with the search's own film. Band edges are those of the unstrained bulk crystals in HSE06, plus any spin–orbit shift, lined up by the atoms' potentials in each slab's middle, and followed to the interface along any field there.", "check_against_measurements": {"summary": "The valence offsets were compared with published measurements on 103 pairs, whatever face was measured, and the conduction offsets on 40, many of them derived from measured gaps. They were 0.91 and 0.93 eV off (root mean square). Half of the valence offsets were within 0.38 eV, but 19 missed by over 1 eV, and the worst by 3.9 eV. Sorted afterwards, those with a face that is said to be made neutral by a partly filled plane, or with a warning of a field, did no better than predicting no change, and those with a gap of over 6 eV were about 1.2 eV off. The work and the dipole are unchecked. About a fifth of the library was added after this comparison: most of its magnets, ordered alloys and semimetals, every crystal of over 24 atoms, and those with Pr, Nd or a noble gas.", "properties": {"valence offset": {"bar": "missed, with a mean error in a change of 0.92 eV, against a bar of 0.35 and 1.76 for predicting no change", "least_change_taken_as_resolved": "0.95 eV"}, "conduction offset": {"bar": "missed, with a mean error in a change of 0.70 eV, against a bar of 0.35 and 1.42 for predicting no change", "least_change_taken_as_resolved": "0.95 eV"}}}, "known_limit": "Our DFT code often warns that a k-mesh, which is shifted off Γ, lacks the crystal's symmetry. For 107 bulk crystals with that warning, the HSE06 gaps were within 0.1 eV of VASP's. Its effect on the slabs is untested.", "warnings": ["Only those faces of SiB₃ that have small cells were tried, so it may have one of lower energy.", "Nothing tests how far the two crystals would react in time, or whether this interface could be grown. Other faces, endings or oxygen contents can give very different values."], "caution": "Some of these results are doubtful; see the notes after them.", "substrate": {"formula": "CrSi2", "space_group": "P6_222", "lattice_lengths_A": [4.361, 4.361, 6.31], "face": "(10-10)", "cells_in_the_ending": 1, "outer_planes_before_relaxing": "Cr, Si at 0.6 Å, Si₂ at 1.3 Å, Cr at 1.9 Å (the cut goes through a plane of Cr₂, and leaves it partly filled, with Cr)", "on_the_relaxed_bare_face": "each element's outermost atom lies at a depth of 0.0 Å for Cr and 0.4 Å for Si", "hse06_gap_eV": 1.38, "r2scan_rvv10_gap_without_spin_orbit_coupling_eV": 0.57, "spin_orbit_coupling_included": false, "bare_ionisation_energy_eV": 4.0, "bare_electron_affinity_eV": 2.62}, "film": {"formula": "SiB3", "space_group": "Imma", "lattice_lengths_A": [8.352, 12.542, 6.2], "face": "(010)", "cells_in_the_ending": 1, "outer_planes_before_relaxing": "Si₂, Si₂ at 1.2 Å, B₄ at 1.7 Å, B₄ at 2.2 Å (the cut goes through a plane of Si₄, and leaves it partly filled, with Si₂)", "on_the_relaxed_bare_face": "each element's outermost atom lies at a depth of 0.0 Å for Si and 1.2 Å for B", "note": "The lattice lengths are the unstrained crystal's, and the bare levels the strained film's.", "hse06_gap_eV": 2.15, "r2scan_rvv10_gap_without_spin_orbit_coupling_eV": 1.53, "spin_orbit_coupling_included": false, "bare_ionisation_energy_eV": 6.29, "bare_electron_affinity_eV": 4.15}, "fit": "1 cell of SiB₃(010) on 2 of CrSi₂(10-10), with [001] along [0001], in 55.0 Å² and 236 atoms; the film is strained by +4.4% and +1.8% in the plane and −1.0% along its normal", "values": {"valence_offset_eV": null, "conduction_offset_eV": null, "work_of_separation_J_per_m2": null, "shortest_distance_across_A": 2.1, "interface_dipole_eV": null, "alignment": null}, "standard_errors": {}, "definitions": {"valence_offset_eV": "The film's valence edge less the substrate's.", "conduction_offset_eV": "The film's conduction edge less the substrate's.", "work_of_separation_J_per_m2": "The energy to part the interface into two relaxed slabs, with the film still strained.", "shortest_distance_across_A": "The shortest distance between an atom of the substrate and one of the film.", "interface_dipole_eV": "How far joining raises the film's levels against the substrate's, from where a common vacuum level puts them."}, "search": ["CrSi₂ ends, before relaxing and in one cell of its face, in Cr, Si at 0.6 Å, Si₂ at 1.3 Å, Cr at 1.9 Å (the cut goes through a plane of Cr₂, and leaves it partly filled, with Cr)", "SiB₃ ends, before relaxing and in one cell of its face, in Si₂, Si₂ at 1.2 Å, B₄ at 1.7 Å, B₄ at 2.2 Å (the cut goes through a plane of Si₄, and leaves it partly filled, with Si₂)"], "other_endings": [], "bonding": "shortest distance across 2.10 Å (B–Si, the film's atom first); contacts within 1.17 times their covalent radii and 0.7 Å of both atoms' shortest: B–Si 3.6 per nm² at 2.10–2.16 Å, B–Cr 10.9 per nm² at 2.24–2.46 Å, Si–Cr 12.7 per nm² at 2.25–2.84 Å, Si–Si 7.3 per nm² at 2.38–2.50 Å", "structure": {"cell_A": [[0.0, 6.31, 0.0], [-8.722, 0.0, 0.0], [0.0, 0.0, 60.48]], "symbols": "Cr Si Si Si Cr Si Si Si Cr Cr Si Si Si Cr Si Si Si Cr Cr Si Si Si Cr Si Si Si Cr Cr Si Si Si Cr Si Si Si Cr Cr Si Si Si Cr Si Si Si Cr Cr Si Si Si Cr Si Si Si Cr Cr Si Si Si Cr Si Si Si Cr Cr Si Si Si Cr Si Si Si Cr Cr Si Si Si Cr Si Si Si Cr Cr Si Si Si Cr Si Si Si Cr Cr Si Si Si Cr Si Si Si Cr Cr Si Si Si Cr Si Si Si Cr Si Si Si Si B B B B B B B B B B B B B B B B B B B B B B B B Si Si Si Si Si Si Si Si B B B B B B B B B B B B B B B B B B B B B B B B Si Si Si Si Si Si Si Si B B B B B B B B B B B B B B B B B B B B B B B B Si Si Si Si Si Si Si Si B B B B B B B B B B B B B B B B B B B B B B B B Si Si Si Si", "substrate_atoms": 108, "positions_from_the_learned_potential_A": [[-3.25, 0.03, 6.68], [-2.22, 2.09, 7.08], [-3.47, 4.19, 7.58], [-1.05, 0.01, 7.62], [-4.38, 2.14, 8.44], [-3.24, 6.27, 8.98], [-1.12, 4.23, 9.06], [-2.19, 2.1, 9.6], [-1.08, 6.31, 10.31], [-3.27, 4.21, 10.33], [-4.37, 2.1, 10.91], [-1.08, 4.21, 11.55], [-3.28, 0.01, 11.53], [-2.18, 2.1, 12.18], [-1.09, 0.0, 12.81], [-3.27, 4.21, 12.81], [-4.36, 2.1, 13.43], [-3.27, 0.0, 14.07], [-1.09, 4.21, 14.07], [-2.18, 2.1, 14.7], [-3.27, 4.21, 15.33], [-1.09, 0.0, 15.33], [-4.36, 2.1, 15.96], [-3.27, 0.0, 16.58], [-1.09, 4.21, 16.58], [-2.18, 2.1, 17.21], [-1.09, 0.0, 17.84], [-3.27, 4.21, 17.84], [-4.36, 2.1, 18.48], [-1.09, 4.21, 19.1], [-3.27, 0.0, 19.1], [-2.18, 2.1, 19.73], [-1.09, 0.0, 20.36], [-3.27, 4.21, 20.36], [-4.36, 2.1, 20.99], [-3.27, 0.0, 21.62], [-1.09, 4.21, 21.62], [-2.18, 2.1, 22.25], [-3.27, 4.21, 22.88], [-1.09, 0.0, 22.88], [-4.36, 2.1, 23.5], [-3.27, 0.01, 24.11], [-1.1, 4.2, 24.12], [-2.19, 2.1, 24.76], [-1.07, 6.29, 25.36], [-3.28, 4.22, 25.37], [-4.36, 2.12, 26.2], [-1.11, 4.19, 26.65], [-3.2, 0.01, 26.6], [-2.11, 2.08, 27.18], [-1.06, 6.28, 27.95], [-3.37, 4.07, 27.79], [-0.06, 2.11, 28.74], [-1.32, 4.11, 29.05], [-7.61, 0.03, 6.68], [-6.58, 2.09, 7.08], [-7.83, 4.19, 7.58], [-5.41, 0.01, 7.62], [-0.02, 2.14, 8.44], [-7.6, 6.27, 8.98], [-5.48, 4.23, 9.06], [-6.55, 2.1, 9.6], [-5.44, 6.31, 10.31], [-7.63, 4.21, 10.33], [-0.01, 2.1, 10.91], [-5.44, 4.21, 11.55], [-7.64, 0.01, 11.53], [-6.54, 2.1, 12.18], [-5.45, 0.0, 12.81], [-7.63, 4.21, 12.81], [-8.72, 2.1, 13.43], [-7.63, 0.0, 14.07], [-5.45, 4.21, 14.07], [-6.54, 2.1, 14.7], [-7.63, 4.21, 15.33], [-5.45, 0.0, 15.33], [-8.72, 2.1, 15.96], [-7.63, 0.0, 16.58], [-5.45, 4.21, 16.58], [-6.54, 2.1, 17.21], [-5.45, 0.0, 17.84], [-7.63, 4.21, 17.84], [-8.72, 2.1, 18.48], [-5.45, 4.21, 19.1], [-7.63, 0.0, 19.1], [-6.54, 2.1, 19.73], [-5.45, 0.0, 20.36], [-7.63, 4.21, 20.36], [-8.72, 2.1, 20.99], [-7.63, 0.0, 21.62], [-5.45, 4.21, 21.62], [-6.54, 2.1, 22.25], [-7.63, 4.21, 22.88], [-5.45, 0.0, 22.88], [-0.0, 2.11, 23.5], [-7.62, 0.01, 24.11], [-5.45, 4.21, 24.15], [-6.54, 2.11, 24.77], [-5.47, 0.03, 25.36], [-7.62, 4.19, 25.4], [-8.71, 2.1, 26.08], [-5.54, 4.22, 26.69], [-7.66, 6.28, 26.56], [-6.61, 2.07, 27.39], [-7.42, 0.06, 28.99], [-7.72, 4.15, 28.01], [-5.33, 0.15, 27.76], [-5.5, 4.46, 29.08], [-7.95, 2.99, 53.8], [-7.96, 5.29, 53.75], [-6.02, 2.58, 52.7], [-1.18, 5.75, 52.71], [-6.65, 5.73, 52.26], [-2.21, 2.61, 52.08], [-4.94, 5.72, 52.08], [-0.5, 2.61, 52.25], [-5.76, 0.87, 51.77], [-1.4, 1.16, 51.77], [-5.74, 4.29, 51.68], [-1.42, 4.04, 51.68], [-7.26, 0.44, 50.85], [-2.92, 1.59, 50.87], [-4.24, 0.44, 50.86], [-8.61, 1.58, 50.85], [-4.23, 4.76, 50.8], [-8.61, 3.59, 50.78], [-7.26, 4.74, 50.78], [-2.92, 3.57, 50.8], [-5.75, 0.89, 49.96], [-1.41, 1.13, 49.96], [-5.74, 4.35, 49.88], [-1.41, 3.99, 49.88], [-4.81, 5.78, 49.42], [-0.47, 2.55, 49.43], [-6.69, 5.78, 49.43], [-2.34, 2.55, 49.42], [-5.75, 2.61, 48.9], [-1.39, 5.72, 48.9], [-3.76, 6.17, 47.73], [-3.39, 2.17, 47.73], [-7.77, 6.17, 47.73], [-8.11, 2.16, 47.73], [-1.4, 5.73, 46.54], [-5.75, 2.61, 46.54], [-2.32, 2.56, 46.04], [-6.7, 5.77, 46.03], [-0.44, 2.56, 46.03], [-4.82, 5.78, 46.04], [-1.38, 3.98, 45.57], [-5.76, 4.35, 45.56], [-1.4, 1.15, 45.48], [-5.75, 0.88, 45.49], [-2.9, 3.58, 44.66], [-7.26, 4.75, 44.65], [-8.6, 3.58, 44.65], [-4.25, 4.75, 44.66], [-8.61, 1.6, 44.59], [-4.24, 0.42, 44.6], [-2.9, 1.6, 44.6], [-7.26, 0.42, 44.59], [-1.4, 4.03, 43.77], [-5.75, 4.3, 43.77], [-1.4, 1.2, 43.68], [-5.74, 0.83, 43.68], [-0.46, 2.62, 43.21], [-4.8, 5.72, 43.22], [-2.34, 2.62, 43.22], [-6.69, 5.71, 43.22], [-1.4, 5.77, 42.71], [-5.76, 2.57, 42.71], [-8.12, 3.01, 41.52], [-7.75, 5.32, 41.52], [-3.4, 3.01, 41.52], [-3.75, 5.32, 41.52], [-5.76, 2.57, 40.33], [-1.39, 5.77, 40.33], [-6.69, 5.71, 39.83], [-2.34, 2.61, 39.82], [-4.8, 5.72, 39.82], [-0.46, 2.62, 39.83], [-5.74, 0.83, 39.36], [-1.4, 1.19, 39.36], [-5.76, 4.3, 39.27], [-1.39, 4.03, 39.28], [-7.26, 0.42, 38.45], [-2.9, 1.6, 38.44], [-4.24, 0.42, 38.44], [-8.61, 1.6, 38.45], [-4.25, 4.75, 38.38], [-8.6, 3.58, 38.39], [-7.26, 4.76, 38.39], [-2.9, 3.58, 38.38], [-5.76, 0.88, 37.56], [-1.39, 1.15, 37.56], [-5.76, 4.35, 37.48], [-1.38, 3.99, 37.47], [-4.82, 5.78, 37.01], [-0.44, 2.56, 37.01], [-6.7, 5.77, 37.01], [-2.32, 2.56, 37.01], [-5.76, 2.61, 36.5], [-1.39, 5.72, 36.5], [-3.76, 6.17, 35.31], [-3.39, 2.17, 35.31], [-7.77, 6.17, 35.31], [-8.11, 2.16, 35.31], [-1.38, 5.74, 34.14], [-5.77, 2.6, 34.13], [-2.32, 2.59, 33.64], [-6.72, 5.75, 33.6], [-0.42, 2.59, 33.61], [-4.84, 5.75, 33.62], [-1.38, 4.02, 33.14], [-5.79, 4.31, 33.11], [-1.37, 1.18, 33.12], [-5.77, 0.87, 33.09], [-2.92, 3.57, 32.27], [-7.28, 4.76, 32.19], [-8.59, 3.57, 32.2], [-4.26, 4.73, 32.26], [-8.58, 1.63, 32.18], [-4.24, 0.43, 32.23], [-2.9, 1.6, 32.25], [-7.27, 0.44, 32.19], [-1.41, 4.01, 31.37], [-5.77, 4.3, 31.31], [-1.4, 1.22, 31.38], [-5.75, 0.86, 31.33], [-0.53, 2.61, 30.76], [-4.84, 5.69, 30.87], [-2.33, 2.63, 30.86], [-6.64, 5.75, 30.8], [-1.45, 5.84, 30.44], [-5.71, 2.38, 30.02], [-3.44, 2.23, 29.24], [-3.57, 5.96, 29.27]], "relaxed_positions_A": [[-3.25, 0.03, 6.68], [-2.22, 2.09, 7.08], [-3.47, 4.19, 7.58], [-1.05, 0.01, 7.62], [-4.38, 2.14, 8.44], [-3.24, 6.27, 8.98], [-1.12, 4.23, 9.06], [-2.19, 2.1, 9.6], [-1.08, 6.31, 10.31], [-3.27, 4.21, 10.33], [-4.37, 2.1, 10.91], [-1.08, 4.21, 11.55], [-3.28, 0.01, 11.53], [-2.18, 2.1, 12.18], [-1.09, 0.0, 12.81], [-3.27, 4.21, 12.81], [-4.36, 2.1, 13.43], [-3.27, 0.0, 14.07], [-1.09, 4.21, 14.07], [-2.18, 2.1, 14.7], [-3.27, 4.21, 15.33], [-1.09, 0.0, 15.33], [-4.36, 2.1, 15.96], [-3.27, 0.0, 16.58], [-1.09, 4.21, 16.58], [-2.18, 2.1, 17.21], [-1.09, 0.0, 17.84], [-3.27, 4.21, 17.84], [-4.36, 2.1, 18.48], [-1.09, 4.21, 19.1], [-3.27, 0.0, 19.1], [-2.18, 2.1, 19.73], [-1.09, 0.0, 20.36], [-3.27, 4.21, 20.36], [-4.36, 2.1, 20.99], [-3.27, 0.0, 21.62], [-1.09, 4.21, 21.62], [-2.18, 2.1, 22.25], [-3.27, 4.21, 22.88], [-1.09, 0.0, 22.88], [-4.36, 2.11, 23.52], [-3.27, 0.01, 24.12], [-1.1, 4.2, 24.12], [-2.18, 2.09, 24.77], [-1.06, 6.3, 25.38], [-3.29, 4.21, 25.39], [-4.36, 2.11, 26.17], [-1.13, 4.21, 26.65], [-3.19, 0.01, 26.61], [-2.1, 2.08, 27.22], [-1.02, 6.28, 27.96], [-3.42, 4.0, 27.81], [-0.04, 2.12, 28.75], [-1.41, 4.06, 29.09], [-7.61, 0.03, 6.68], [-6.58, 2.09, 7.08], [-7.83, 4.19, 7.58], [-5.41, 0.01, 7.62], [-0.02, 2.14, 8.44], [-7.6, 6.27, 8.98], [-5.48, 4.23, 9.06], [-6.55, 2.1, 9.6], [-5.44, 6.31, 10.31], [-7.63, 4.21, 10.33], [-0.01, 2.1, 10.91], [-5.44, 4.21, 11.55], [-7.64, 0.01, 11.53], [-6.54, 2.1, 12.18], [-5.45, 0.0, 12.81], [-7.63, 4.21, 12.81], [-8.72, 2.1, 13.43], [-7.63, 0.0, 14.07], [-5.45, 4.21, 14.07], [-6.54, 2.1, 14.7], [-7.63, 4.21, 15.33], [-5.45, 0.0, 15.33], [-8.72, 2.1, 15.96], [-7.63, 0.0, 16.58], [-5.45, 4.21, 16.58], [-6.54, 2.1, 17.21], [-5.45, 0.0, 17.84], [-7.63, 4.21, 17.84], [-8.72, 2.1, 18.48], [-5.45, 4.21, 19.1], [-7.63, 0.0, 19.1], [-6.54, 2.1, 19.73], [-5.45, 0.0, 20.36], [-7.63, 4.21, 20.36], [-8.72, 2.1, 20.99], [-7.63, 0.0, 21.62], [-5.45, 4.21, 21.62], [-6.54, 2.1, 22.25], [-7.63, 4.21, 22.88], [-5.45, 0.0, 22.88], [0.0, 2.11, 23.51], [-7.63, 0.01, 24.1], [-5.45, 4.2, 24.15], [-6.53, 2.11, 24.78], [-5.44, 0.01, 25.37], [-7.64, 4.2, 25.42], [-8.7, 2.11, 26.09], [-5.56, 4.23, 26.71], [-7.64, 6.3, 26.55], [-6.58, 2.08, 27.37], [-7.41, 0.12, 28.98], [-7.74, 4.15, 28.01], [-5.32, 0.17, 27.76], [-5.61, 4.51, 29.1], [-7.96, 3.02, 53.84], [-7.97, 5.32, 53.78], [-6.03, 2.62, 52.74], [-1.19, 5.78, 52.74], [-6.66, 5.76, 52.29], [-2.21, 2.65, 52.11], [-4.95, 5.75, 52.11], [-0.51, 2.64, 52.29], [-5.77, 0.9, 51.8], [-1.41, 1.19, 51.8], [-5.74, 4.32, 51.71], [-1.42, 4.08, 51.71], [-7.27, 0.47, 50.88], [-2.93, 1.62, 50.9], [-4.25, 0.47, 50.9], [-8.62, 1.61, 50.88], [-4.24, 4.79, 50.83], [-8.62, 3.62, 50.81], [-7.27, 4.78, 50.82], [-2.93, 3.6, 50.83], [-5.76, 0.92, 49.99], [-1.42, 1.16, 49.99], [-5.75, 4.38, 49.91], [-1.42, 4.02, 49.91], [-4.82, 5.81, 49.45], [-0.48, 2.58, 49.46], [-6.7, 5.81, 49.46], [-2.35, 2.58, 49.46], [-5.76, 2.64, 48.93], [-1.4, 5.75, 48.93], [-3.77, 6.2, 47.76], [-3.39, 2.2, 47.76], [-7.77, 6.2, 47.76], [-8.11, 2.19, 47.76], [-1.41, 5.76, 46.57], [-5.76, 2.64, 46.57], [-2.33, 2.59, 46.07], [-6.71, 5.8, 46.07], [-0.45, 2.59, 46.07], [-4.83, 5.81, 46.07], [-1.39, 4.01, 45.6], [-5.77, 4.38, 45.6], [-1.4, 1.18, 45.52], [-5.76, 0.91, 45.52], [-2.91, 3.61, 44.69], [-7.27, 4.79, 44.68], [-8.61, 3.61, 44.68], [-4.25, 4.78, 44.69], [-8.61, 1.63, 44.63], [-4.25, 0.45, 44.63], [-2.91, 1.63, 44.63], [-7.27, 0.45, 44.63], [-1.4, 4.06, 43.8], [-5.76, 4.33, 43.8], [-1.41, 1.23, 43.72], [-5.75, 0.86, 43.72], [-0.47, 2.65, 43.25], [-4.81, 5.75, 43.25], [-2.35, 2.65, 43.25], [-6.69, 5.74, 43.25], [-1.4, 5.8, 42.74], [-5.76, 2.6, 42.74], [-8.13, 3.04, 41.55], [-7.75, 5.35, 41.55], [-3.41, 3.04, 41.55], [-3.75, 5.35, 41.55], [-5.77, 2.6, 40.36], [-1.4, 5.8, 40.36], [-6.69, 5.74, 39.86], [-2.35, 2.64, 39.86], [-4.81, 5.75, 39.86], [-0.47, 2.65, 39.86], [-5.75, 0.86, 39.39], [-1.41, 1.23, 39.39], [-5.76, 4.33, 39.31], [-1.4, 4.06, 39.31], [-7.27, 0.45, 38.48], [-2.91, 1.63, 38.47], [-4.25, 0.45, 38.47], [-8.61, 1.63, 38.48], [-4.25, 4.78, 38.42], [-8.61, 3.61, 38.42], [-7.27, 4.79, 38.42], [-2.91, 3.61, 38.42], [-5.76, 0.91, 37.59], [-1.4, 1.18, 37.59], [-5.77, 4.38, 37.51], [-1.39, 4.02, 37.51], [-4.83, 5.81, 37.04], [-0.45, 2.59, 37.04], [-6.71, 5.8, 37.04], [-2.33, 2.59, 37.04], [-5.76, 2.64, 36.53], [-1.4, 5.75, 36.53], [-3.77, 6.2, 35.34], [-3.39, 2.2, 35.34], [-7.77, 6.2, 35.34], [-8.11, 2.19, 35.34], [-1.38, 5.78, 34.16], [-5.78, 2.62, 34.15], [-2.34, 2.63, 33.66], [-6.74, 5.77, 33.62], [-0.41, 2.63, 33.63], [-4.83, 5.77, 33.64], [-1.38, 4.05, 33.15], [-5.8, 4.33, 33.13], [-1.38, 1.22, 33.15], [-5.77, 0.89, 33.1], [-2.92, 3.6, 32.27], [-7.29, 4.78, 32.21], [-8.59, 3.59, 32.21], [-4.27, 4.76, 32.27], [-8.59, 1.66, 32.2], [-4.25, 0.46, 32.24], [-2.91, 1.64, 32.27], [-7.28, 0.46, 32.2], [-1.4, 4.04, 31.36], [-5.78, 4.32, 31.32], [-1.4, 1.23, 31.4], [-5.74, 0.9, 31.33], [-0.52, 2.63, 30.79], [-4.87, 5.72, 30.88], [-2.32, 2.65, 30.88], [-6.66, 5.78, 30.82], [-1.49, 5.89, 30.39], [-5.64, 2.4, 29.98], [-3.35, 2.1, 29.25], [-3.59, 5.87, 29.28]], "largest_force_eV_per_A": 0.043}, "notes_on_the_results": {"warnings": ["Alone, the slab of CrSi₂ has states deep in its gap, as a face that isn't fully reconstructed does. Its bare levels, the dipole and the work may therefore be far from a real surface's, and so may the line-up where the crystals hardly bond.", "Alone, the slab of SiB₃ has states deep in its gap, as a face that isn't fully reconstructed does. Its bare levels, the dipole and the work may therefore be far from a real surface's, and so may the line-up where the crystals hardly bond.", "The joined cell has rearranged, moving an atom of Si in CrSi₂ by 2.3 Å, and another search could end elsewhere.", "Alone, the slab of SiB₃ has rearranged, moving an atom of Si by 1.6 Å. Its bare levels are that slab's, and the work is measured against it.", "The joined cell is the search's own, and wasn't started again from the lower bare film, so it may not be the lowest. A lower one would have a higher work, and could have another line-up and dipole.", "The comparison with measurements had each search's own bare slabs and joined cell, so it doesn't test a work that is found this way.", "The comparison with measurements had no search of the whole zone, and took every spin–orbit shift from r²SCAN, so it doesn't test how the edges of SiB₃ are found here."], "why_null": "Values of valence_offset_eV, conduction_offset_eV, work_of_separation_J_per_m2, interface_dipole_eV and alignment that aren't known to be sound are left out."}, "run_times": ["structure search with the learned potential PET-MAD and D3 (236 atoms): 741 s on 16 vCPUs (AMD EPYC).", "r²SCAN+rVV10 potentials and edges of a bulk crystal in our DFT code, 2 runs (9 to 32 atoms): 7 to 14 s each on 16 vCPUs (AMD EPYC).", "HSE06 band edges of a bulk crystal in our DFT code, 2 runs (9 to 32 atoms): 16 to 22 s each on 16 vCPUs (Intel Xeon).", "r²SCAN+rVV10 relaxation of a slab in our DFT code, 3 runs (108 to 236 atoms): 111 to 666 s each on 16 vCPUs (AMD EPYC).", "r²SCAN+rVV10 single point of a slab in our DFT code, 3 runs (108 to 236 atoms): 89 to 520 s each on 16 vCPUs (AMD EPYC, Intel Xeon).", "r²SCAN+rVV10 relaxation of the film that starts from the table's slab in our DFT code (128 atoms): 295 s on 16 vCPUs (Intel Xeon).", "r²SCAN+rVV10 single point of the film that starts from the table's slab in our DFT code (128 atoms): 166 s on 16 vCPUs (Intel Xeon).", "HSE06 band edges of CrSi₂, at listed points and over the zone, in our DFT code (9 atoms): 12 s on 16 vCPUs (AMD EPYC).", "HSE06 band edges of SiB₃, at listed points and over the zone, in our DFT code (32 atoms): 24 s on 16 vCPUs (AMD EPYC)."]}